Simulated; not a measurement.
{"material": "Fm-3m Rh(100) on C2/m Ca₃V₂O₈(100)", "family": "metals on semiconductors and insulators", "design": {"substrate": "Ca3V2O8", "film": "Rh", "fit": 1}, "method": "One abrupt interface between two stoichiometric slabs in vacuum, at 0 K, with the film strained to the substrate. Indices are on the axes of each space group's standard setting. Each crystal was relaxed beforehand in r²SCAN+rVV10 in VASP. The learned potential PET-MAD ranked its faces and endings, and with D3 chose the arrangement, and but for magnetic metals and some other magnets set the film's thinning and inner displacements and each slab's far face, which DFT holds as they are. r²SCAN+rVV10 in our DFT code (PAW, 480 eV, dipole correction) relaxed up to 6 Å on each side of the interface, and the same atoms of each slab alone, for up to three pairs of endings. The values are those of the pair with the highest work of separation less the cost of its two cuts, which is the potential's less what the bare slabs gain in DFT. Band edges are those of the unstrained bulk crystals in HSE06, plus any spin–orbit shift from r²SCAN in VASP, lined up by the atoms' potentials in each slab's middle, and followed to the interface along any field there.", "check_against_measurements": {"summary": "The barriers were compared with published measurements on 249 pairs, whatever face was measured and with a pair's two barriers related by its measured gap, and were 0.45 eV off for electrons and 0.53 for holes (root mean square), with the largest misses on wide gaps. Their differences between two substrates under one metal beat predicting none, though for electrons only narrowly without the gaps of over 5 eV, but those between two metals on one substrate didn't: they were 0.44 eV off against 0.38, though 70% of those measured at 0.2 eV or more had the right sign. The works were compared with those of 62 pairs, mostly from liquid drops on ceramics or glass and then raised by 28% (the median by which the solid metals' calculated surface energies exceed their liquids' measured surface tensions), and were 0.76 J/m² too high on average, most of all on nitrides, SiC and diamond, and their differences were worse than predicting none (1.04 against 0.54 J/m²). The dipole is unchecked. Where two metals' barriers were calculated to differ by 0.65 eV or more, the measured difference was typically a third of that, so a ranking of metals is the calculation's, and may not hold in real contacts. The 25 electron barriers that were calculated at 0.6 eV or less, with 1.5 eV or more for holes, were 0.5 eV too low on average. About a fifth of the library was added after this comparison: most of its magnets, ordered alloys and semimetals, every crystal of over 24 atoms, and those with Pr, Nd or a noble gas. Eleven electron barriers with those metals, seven of them Cr's, were then 0.77 eV off, or 0.43 without Cr on BN, which was 2.2 eV too low. Three more were stopped unfinished.", "properties": {"electron barrier": {"bar": "missed, with an error in a change of substrate of 0.63 eV, against a bar of 0.40 and 1.31 for predicting no change", "least_change_taken_as_resolved": "0.65 eV"}, "hole barrier": {"bar": "missed, with an error in a change of substrate of 0.80 eV, against a bar of 0.40 and 1.71 for predicting no change", "least_change_taken_as_resolved": "0.8 eV"}}, "failed": {"a barrier's change between two metals on one substrate": "an error of 0.44 eV, against a bar of 0.40 and 0.38 for predicting no change", "work of separation": "an error in a change of 1.04 J/m², against a bar of 0.45 and 0.54 for predicting no change"}}, "known_limit": "Against measurements of liquid metals on crystals with a gap, this method's works of separation did worse than predicting no change. They are those of ideal, clean faces, and can be many times the measured ones, above all on diamond, SiC and nitrides. Our DFT code often warns that a k-mesh, which is shifted off Γ, lacks the crystal's symmetry. For 107 bulk crystals with that warning, the HSE06 gaps were within 0.1 eV of VASP's. Its effect on the slabs is untested.", "warnings": ["Nothing tests how far the two crystals would react in time, or whether this interface could be grown. Other faces, endings or oxygen contents can give very different values."], "caution": "Some of these results are doubtful; see the notes after them.", "substrate": {"formula": "Ca3V2O8", "space_group": "C2/m", "lattice_lengths_A": [9.512, 5.483, 7.035], "face": "(100)", "cells_in_the_ending": 1, "outer_planes_before_relaxing": "O, CaO at 0.4 Å, V at 1.2 Å, CaO₂ at 1.9 Å (the cut goes through a plane of O₂, and leaves it partly filled, with O)", "on_the_relaxed_bare_face": "each element's outermost atom lies at a depth of 0.0 Å for O, 0.9 Å for Ca and 1.2 Å for V", "hse06_gap_eV": 5.0, "r2scan_rvv10_gap_without_spin_orbit_coupling_eV": 3.83, "spin_orbit_coupling_included": false, "bare_ionisation_energy_eV": 7.93, "bare_electron_affinity_eV": 2.93}, "film": {"formula": "Rh", "space_group": "Fm-3m", "lattice_lengths_A": [3.795, 3.795, 3.795], "face": "(100)", "cells_in_the_ending": 1, "outer_planes_before_relaxing": "Rh, Rh at 1.9 Å", "note": "The lattice lengths are the unstrained crystal's, and the bare levels the strained film's.", "bare_work_function_eV": 5.18}, "fit": "10 cells of Rh(100) on 2 of Ca₃V₂O₈(100), with [011] along [010], in 77.2 Å² and 200 atoms; the film is strained by +4.9% and +2.2% in the plane and −3.1% along its normal", "values": {"electron_barrier_eV": 1.1, "hole_barrier_eV": 3.9, "work_of_separation_J_per_m2": 1.11, "shortest_distance_across_A": 2.1, "interface_dipole_eV": 1.15}, "standard_errors": {}, "definitions": {"electron_barrier_eV": "The substrate's conduction edge less the Fermi level.", "hole_barrier_eV": "The Fermi level less the substrate's valence edge.", "work_of_separation_J_per_m2": "The energy to part the interface into two relaxed slabs, with the film still strained.", "shortest_distance_across_A": "The shortest distance between an atom of the substrate and one of the film.", "interface_dipole_eV": "How far joining raises the film's levels against the substrate's, from where a common vacuum level puts them."}, "search": ["the learned potential PET-MAD, with D3's dispersion, relaxed 32 placings, and has a work of separation of 1.20 J/m² for this one", "Ca₃V₂O₈ ends, before relaxing and in one cell of its face, in O, CaO at 0.4 Å, V at 1.2 Å, CaO₂ at 1.9 Å (the cut goes through a plane of O₂, and leaves it partly filled, with O)"], "other_endings": [], "bonding": "shortest distance across 2.10 Å (Rh–O, the film's atom first); contacts within 1.17 times their covalent radii and 0.7 Å of both atoms' shortest: Rh–O 9.1 per nm² at 2.10–2.16 Å, Rh–Ca 3.9 per nm² at 2.70–3.22 Å", "structure": {"cell_A": [[5.483, 0.0, 0.0], [0.0, 14.071, 0.0], [0.0, 0.0, 48.0]], "symbols": "O Ca O V O O Ca O O V O Ca O O Ca O V O O Ca O O V O Ca O O Ca O V O O Ca O O V O Ca O O Ca O V O O Ca O O V O Ca O O Ca O V O O Ca O O V O Ca O O Ca O V O O Ca O O V O Ca O O Ca O V O O Ca O O V O Ca O O Ca O V O O Ca O O V O Ca O O Ca O V O O Ca O O V O Ca O O Ca O V O O Ca O O V O Ca O Rh Rh Rh Rh Rh Rh Rh Rh Rh Rh Rh Rh Rh Rh Rh Rh Rh Rh Rh Rh Rh Rh Rh Rh Rh Rh Rh Rh Rh Rh Rh Rh Rh Rh Rh Rh Rh Rh Rh Rh Rh Rh Rh Rh Rh Rh Rh Rh Rh Rh Rh Rh Rh Rh Rh Rh Rh Rh Rh Rh Rh Rh Rh Rh Rh Rh Rh Rh Rh Rh", "substrate_atoms": 130, "positions_from_the_learned_potential_A": [[2.1, 4.15, 7.18], [0.08, 4.88, 7.9], [2.01, 1.53, 7.93], [2.57, 3.04, 8.35], [4.17, 6.47, 8.97], [1.27, 6.13, 9.39], [0.23, 1.31, 9.43], [1.57, 3.38, 9.75], [4.31, 3.15, 8.73], [2.83, 6.45, 10.04], [2.69, 0.86, 10.91], [0.07, 4.71, 11.08], [3.13, 5.22, 11.2], [5.31, 2.42, 11.51], [2.81, 2.93, 11.84], [0.07, 6.73, 12.02], [5.48, 1.21, 12.72], [1.4, 4.29, 13.39], [4.08, 4.29, 13.39], [2.74, 6.35, 13.54], [4.08, 1.37, 13.69], [1.4, 1.37, 13.69], [0.0, 4.45, 14.36], [0.0, 5.96, 15.1], [2.74, 2.64, 15.2], [5.48, 3.22, 15.55], [2.74, 0.33, 15.78], [0.0, 0.9, 16.13], [2.74, 4.61, 16.23], [2.74, 6.13, 16.98], [4.14, 2.17, 17.65], [1.34, 2.17, 17.65], [0.0, 4.23, 17.8], [1.34, 6.29, 17.95], [4.14, 6.29, 17.95], [2.74, 2.33, 18.62], [2.74, 3.85, 19.36], [5.48, 0.52, 19.46], [2.74, 1.1, 19.81], [0.0, 5.25, 20.04], [2.74, 5.82, 20.39], [0.0, 2.5, 20.49], [5.48, 4.02, 21.24], [1.4, 0.06, 21.91], [4.08, 0.06, 21.91], [2.74, 2.12, 22.06], [4.08, 4.17, 22.21], [1.4, 4.17, 22.21], [5.48, 0.22, 22.85], [5.44, 1.73, 23.58], [2.69, 5.54, 23.65], [0.02, 6.05, 24.11], [2.88, 3.2, 24.3], [5.34, 3.74, 24.5], [2.4, 0.46, 24.7], [2.64, 1.96, 25.46], [3.9, 5.01, 26.31], [1.09, 5.16, 26.55], [0.13, 0.15, 26.12], [1.15, 2.33, 26.21], [4.04, 1.88, 26.44], [2.56, 5.12, 27.41], [2.75, 6.57, 28.35], [5.23, 3.41, 27.62], [2.7, 3.71, 28.42], [2.1, 11.19, 7.18], [0.08, 11.92, 7.9], [2.01, 8.56, 7.93], [2.57, 10.07, 8.35], [4.17, 13.5, 8.97], [1.27, 13.17, 9.39], [0.23, 8.34, 9.43], [1.57, 10.42, 9.75], [4.31, 10.19, 8.73], [2.83, 13.49, 10.04], [2.69, 7.9, 10.91], [0.07, 11.75, 11.08], [3.13, 12.25, 11.2], [5.31, 9.46, 11.51], [2.81, 9.96, 11.84], [0.07, 13.77, 12.02], [5.48, 8.25, 12.72], [1.4, 11.32, 13.39], [4.08, 11.32, 13.39], [2.74, 13.38, 13.54], [4.08, 8.4, 13.69], [1.4, 8.4, 13.69], [0.0, 11.48, 14.36], [0.0, 13.0, 15.1], [2.74, 9.68, 15.2], [5.48, 10.25, 15.55], [2.74, 7.36, 15.78], [0.0, 7.94, 16.13], [2.74, 11.65, 16.23], [2.74, 13.17, 16.98], [4.14, 9.21, 17.65], [1.34, 9.21, 17.65], [0.0, 11.27, 17.8], [1.34, 13.32, 17.95], [4.14, 13.32, 17.95], [2.74, 9.37, 18.62], [2.74, 10.88, 19.36], [5.48, 7.56, 19.46], [2.74, 8.14, 19.81], [0.0, 12.28, 20.04], [2.74, 12.86, 20.39], [0.0, 9.53, 20.49], [5.48, 11.05, 21.24], [1.4, 7.09, 21.91], [4.08, 7.09, 21.91], [2.74, 9.15, 22.06], [4.08, 11.21, 22.21], [1.4, 11.21, 22.21], [5.48, 7.25, 22.86], [5.45, 8.77, 23.58], [2.92, 12.57, 23.7], [5.33, 13.06, 24.07], [2.67, 10.22, 24.39], [0.28, 10.79, 24.4], [2.88, 7.46, 24.87], [2.6, 8.98, 25.59], [4.0, 12.53, 26.49], [1.25, 12.02, 26.27], [5.1, 7.11, 26.23], [1.04, 9.07, 26.3], [3.87, 9.14, 26.69], [2.5, 12.57, 27.34], [1.92, 0.04, 27.87], [5.26, 10.65, 27.61], [2.68, 11.33, 28.55], [4.06, 9.13, 40.82], [2.69, 10.54, 39.11], [1.32, 11.95, 37.27], [2.69, 10.54, 35.43], [1.32, 11.96, 33.59], [2.69, 10.5, 31.81], [1.27, 11.89, 30.03], [4.06, 6.32, 40.82], [2.69, 7.72, 39.11], [1.32, 9.13, 37.27], [2.69, 7.73, 35.43], [1.32, 9.13, 33.61], [2.69, 7.72, 31.8], [1.29, 9.12, 30.07], [4.06, 3.5, 40.82], [2.69, 4.91, 39.11], [1.32, 6.32, 37.27], [2.69, 4.91, 35.43], [1.31, 6.32, 33.61], [2.69, 4.99, 31.79], [1.3, 6.38, 29.94], [4.06, 0.69, 40.82], [2.69, 2.1, 39.11], [1.32, 3.5, 37.27], [2.69, 2.1, 35.43], [1.32, 3.49, 33.56], [2.68, 2.0, 31.76], [1.33, 3.51, 30.05], [4.06, 11.94, 40.82], [2.69, 13.35, 39.11], [1.32, 0.69, 37.27], [2.69, 13.35, 35.43], [1.32, 0.69, 33.62], [2.68, 13.4, 31.77], [1.31, 0.65, 29.84], [1.32, 9.13, 40.82], [5.43, 10.54, 39.11], [4.06, 11.95, 37.27], [5.43, 10.54, 35.43], [4.06, 11.97, 33.58], [5.43, 10.52, 31.81], [4.08, 11.93, 30.05], [1.32, 6.32, 40.82], [5.43, 7.72, 39.11], [4.06, 9.13, 37.27], [5.43, 7.73, 35.43], [4.06, 9.12, 33.61], [5.43, 7.69, 31.76], [4.09, 9.11, 30.08], [1.32, 3.5, 40.82], [5.43, 4.91, 39.11], [4.06, 6.32, 37.27], [5.43, 4.91, 35.43], [4.07, 6.31, 33.61], [5.45, 4.98, 31.72], [4.12, 6.37, 29.94], [1.32, 0.69, 40.82], [5.43, 2.1, 39.11], [4.06, 3.5, 37.27], [5.43, 2.1, 35.43], [4.05, 3.5, 33.55], [5.48, 2.02, 31.68], [4.06, 3.5, 30.13], [1.32, 11.94, 40.82], [5.43, 13.35, 39.11], [4.06, 0.69, 37.27], [5.43, 13.35, 35.43], [4.06, 0.69, 33.61], [5.44, 13.34, 31.69], [4.08, 0.68, 29.97]], "relaxed_positions_A": [[2.1, 4.15, 7.18], [0.08, 4.88, 7.9], [2.01, 1.53, 7.93], [2.57, 3.04, 8.35], [4.17, 6.47, 8.97], [1.27, 6.13, 9.39], [0.23, 1.31, 9.43], [1.57, 3.38, 9.75], [4.31, 3.15, 8.73], [2.83, 6.45, 10.04], [2.69, 0.86, 10.91], [0.07, 4.71, 11.08], [3.13, 5.22, 11.2], [5.31, 2.42, 11.51], [2.81, 2.93, 11.84], [0.07, 6.73, 12.02], [5.48, 1.21, 12.72], [1.4, 4.29, 13.39], [4.08, 4.29, 13.39], [2.74, 6.35, 13.54], [4.08, 1.37, 13.69], [1.4, 1.37, 13.69], [0.0, 4.45, 14.36], [0.0, 5.96, 15.1], [2.74, 2.64, 15.2], [5.48, 3.22, 15.55], [2.74, 0.33, 15.78], [0.0, 0.9, 16.13], [2.74, 4.61, 16.23], [2.74, 6.13, 16.98], [4.14, 2.17, 17.65], [1.34, 2.17, 17.65], [0.0, 4.23, 17.8], [1.34, 6.29, 17.95], [4.14, 6.29, 17.95], [2.74, 2.33, 18.62], [2.74, 3.85, 19.36], [5.48, 0.52, 19.46], [2.74, 1.1, 19.81], [0.0, 5.25, 20.04], [2.74, 5.82, 20.39], [0.0, 2.5, 20.49], [5.48, 4.02, 21.24], [1.4, 0.06, 21.91], [4.08, 0.06, 21.91], [2.74, 2.12, 22.06], [4.08, 4.17, 22.21], [1.4, 4.17, 22.21], [5.48, 0.23, 22.86], [5.41, 1.77, 23.52], [2.62, 5.49, 23.77], [0.06, 6.06, 24.12], [2.84, 3.18, 24.26], [5.26, 3.72, 24.57], [2.33, 0.46, 24.64], [2.59, 1.94, 25.43], [3.85, 4.98, 26.24], [1.05, 5.12, 26.53], [0.09, 0.1, 26.21], [1.1, 2.32, 26.19], [4.01, 1.86, 26.36], [2.54, 5.09, 27.41], [2.79, 6.58, 28.28], [5.17, 3.41, 27.59], [2.76, 3.66, 28.4], [2.1, 11.19, 7.18], [0.08, 11.92, 7.9], [2.01, 8.56, 7.93], [2.57, 10.07, 8.35], [4.17, 13.5, 8.97], [1.27, 13.17, 9.39], [0.23, 8.34, 9.43], [1.57, 10.42, 9.75], [4.31, 10.19, 8.73], [2.83, 13.49, 10.04], [2.69, 7.9, 10.91], [0.07, 11.75, 11.08], [3.13, 12.25, 11.2], [5.31, 9.46, 11.51], [2.81, 9.96, 11.84], [0.07, 13.77, 12.02], [5.48, 8.25, 12.72], [1.4, 11.32, 13.39], [4.08, 11.32, 13.39], [2.74, 13.38, 13.54], [4.08, 8.4, 13.69], [1.4, 8.4, 13.69], [0.0, 11.48, 14.36], [0.0, 13.0, 15.1], [2.74, 9.68, 15.2], [5.48, 10.25, 15.55], [2.74, 7.36, 15.78], [0.0, 7.94, 16.13], [2.74, 11.65, 16.23], [2.74, 13.17, 16.98], [4.14, 9.21, 17.65], [1.34, 9.21, 17.65], [0.0, 11.27, 17.8], [1.34, 13.32, 17.95], [4.14, 13.32, 17.95], [2.74, 9.37, 18.62], [2.74, 10.88, 19.36], [5.48, 7.56, 19.46], [2.74, 8.14, 19.81], [0.0, 12.28, 20.04], [2.74, 12.86, 20.39], [0.0, 9.53, 20.49], [5.48, 11.05, 21.24], [1.4, 7.09, 21.91], [4.08, 7.09, 21.91], [2.74, 9.15, 22.06], [4.08, 11.21, 22.21], [1.4, 11.21, 22.21], [5.48, 7.26, 22.87], [5.45, 8.8, 23.51], [2.97, 12.54, 23.84], [5.32, 13.07, 24.08], [2.65, 10.22, 24.37], [0.28, 10.78, 24.46], [2.9, 7.47, 24.8], [2.59, 8.96, 25.56], [3.91, 12.48, 26.36], [1.19, 11.99, 26.3], [5.07, 7.05, 26.33], [1.02, 9.03, 26.25], [3.85, 9.12, 26.67], [2.48, 12.56, 27.33], [1.92, 0.06, 27.8], [5.25, 10.6, 27.64], [2.76, 11.32, 28.53], [4.1, 9.12, 40.79], [2.72, 10.53, 39.07], [1.35, 11.93, 37.23], [2.72, 10.53, 35.39], [1.35, 11.95, 33.56], [2.72, 10.51, 31.76], [1.3, 11.88, 29.95], [4.1, 6.3, 40.79], [2.72, 7.71, 39.07], [1.35, 9.12, 37.23], [2.72, 7.71, 35.39], [1.36, 9.11, 33.57], [2.72, 7.7, 31.76], [1.32, 9.11, 30.04], [4.1, 3.49, 40.79], [2.72, 4.9, 39.07], [1.35, 6.31, 37.23], [2.72, 4.9, 35.39], [1.35, 6.31, 33.58], [2.71, 4.97, 31.73], [1.32, 6.38, 29.86], [4.1, 0.67, 40.79], [2.72, 2.08, 39.07], [1.35, 3.49, 37.23], [2.72, 2.08, 35.39], [1.35, 3.48, 33.52], [2.71, 1.99, 31.72], [1.32, 3.49, 29.97], [4.1, 11.93, 40.79], [2.72, 13.34, 39.07], [1.35, 0.68, 37.23], [2.72, 13.34, 35.39], [1.36, 0.67, 33.58], [2.73, 13.38, 31.74], [1.36, 0.63, 29.79], [1.36, 9.12, 40.79], [5.47, 10.53, 39.07], [4.09, 11.93, 37.23], [5.47, 10.53, 35.39], [4.1, 11.95, 33.55], [5.47, 10.52, 31.78], [4.14, 11.94, 29.98], [1.36, 6.3, 40.79], [5.47, 7.71, 39.07], [4.09, 9.12, 37.23], [5.47, 7.71, 35.39], [4.09, 9.11, 33.57], [5.46, 7.68, 31.74], [4.12, 9.11, 30.06], [1.36, 3.49, 40.79], [5.47, 4.9, 39.07], [4.09, 6.31, 37.23], [5.47, 4.9, 35.39], [4.09, 6.31, 33.57], [5.48, 4.96, 31.71], [4.16, 6.37, 29.88], [1.36, 0.67, 40.79], [5.47, 2.08, 39.07], [4.09, 3.49, 37.23], [5.47, 2.08, 35.39], [4.09, 3.49, 33.52], [5.51, 2.01, 31.68], [4.11, 3.49, 30.07], [1.36, 11.93, 40.79], [5.47, 13.34, 39.07], [4.09, 0.68, 37.23], [5.47, 13.34, 35.39], [4.1, 0.67, 33.58], [5.49, 13.35, 31.69], [4.12, 0.66, 29.95]], "largest_force_eV_per_A": 0.075}, "notes_on_the_results": {"warnings": ["Ca₃V₂O₈'s bare levels, and so the dipole, are those of its partly filled plane, and may be far from a real surface's. So may the line-up, where the crystals hardly bond."]}, "run_times": ["structure search with the learned potential PET-MAD and D3 (200 atoms): 463 s on 16 vCPUs (Intel Xeon).", "r²SCAN+rVV10 potentials and edges of a bulk crystal in our DFT code (13 atoms): 6 s on 16 vCPUs (AMD EPYC).", "HSE06 band edges of a bulk crystal in our DFT code (13 atoms): 10 s on 16 vCPUs (AMD EPYC).", "r²SCAN+rVV10 relaxation of a slab in our DFT code, 3 runs (70 to 200 atoms): 99 to 1,287 s each on 16 vCPUs (AMD EPYC, Intel Xeon).", "r²SCAN+rVV10 single point of a slab in our DFT code (200 atoms): 508 s on 60 vCPUs (Intel Xeon).", "r²SCAN+rVV10 single point of a slab in our DFT code, 2 runs (70 to 130 atoms): 45 to 157 s each on 16 vCPUs (AMD EPYC, Intel Xeon)."]}